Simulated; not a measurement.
{"series": "Adsorption of the methylsilanes on Si(100)-(2×1), with one H on each dimer atom", "what_changes": "the number of methyl groups", "about": "These values are gathered from the members' own records, and the series may have further members that aren't given here. A pair of members is compared in the methods that have both. The methods disagree on it if two put it in opposite orders, each by more than any stated margin, and it's otherwise too close to tell if one is within that margin. Signs are counted likewise. A percentage is null where the mean size is within the margin. Agreement between methods doesn't show that they're right.", "quantities": [{"quantity": "adsorption energy, in eV", "methods_and_checks": ["Plane-wave PAW DFT, with one adsorbate in a periodic slab's cell. A learned potential proposed the poses, r²SCAN+rVV10 relaxed the best, and the other functionals took its lowest structure, which they relaxed again on metals and left as it was elsewhere, so another form may be lower in them. Each value is for the lowest structure found in which the adsorbate stays whole, counted from the clean slab and the free adsorbate, and is negative for binding. A member that reacted in every start, or in effect in its lowest structure, is missing. Reactions weren't searched for and no barrier was calculated, so a member with no remark on a lower product may be only metastable too. Members can also differ in their cell, as each one's coverage shows, and unlike surfaces in their slab's thickness and in how fully they're ended."], "members": [{"member": "SiH4", "note": "0.8 per nm²; no bond to the surface; its class is unchecked against measurements", "r²SCAN+rVV10": -0.19, "rev-vdW-DF2": -0.2, "RPBE-D3": -0.18, "HSE06-D3": -0.3, "ωB97M-V": -0.27}, {"member": "SiHMe3", "note": "0.8 per nm²; no bond to the surface; its class is unchecked against measurements", "r²SCAN+rVV10": -0.3, "rev-vdW-DF2": -0.32, "RPBE-D3": -0.31, "HSE06-D3": -0.43, "ωB97M-V": -0.4}, {"member": "SiMe4", "note": "0.8 per nm²; no bond to the surface; its class is unchecked against measurements", "r²SCAN+rVV10": -0.28, "rev-vdW-DF2": -0.29, "RPBE-D3": -0.3, "HSE06-D3": -0.39, "ωB97M-V": -0.36}], "agreement": {"margin": 0.05, "all methods": {"on_each_member's_sign": {"agree": 3, "disagree": 0}, "on_each_pair's_order": {"agree": 2, "disagree": 0, "too_close_to_tell": 1}}, "rev-vdW-DF2 against r²SCAN+rVV10": {"on_each_member's_sign": {"agree": 3, "disagree": 0}, "on_each_pair's_order": {"agree": 2, "disagree": 0, "too_close_to_tell": 1}, "mean_difference": -0.0133, "mean_absolute_difference_as_percent_of_the_mean_size": 5.2, "mean_absolute_difference_in_changes_between_members_as_percent_of_their_mean_size": 9.1}, "RPBE-D3 against r²SCAN+rVV10": {"on_each_member's_sign": {"agree": 3, "disagree": 0}, "on_each_pair's_order": {"agree": 2, "disagree": 0, "too_close_to_tell": 1}, "mean_difference": -0.00667, "mean_absolute_difference_as_percent_of_the_mean_size": 5.2, "mean_absolute_difference_in_changes_between_members_as_percent_of_their_mean_size": 27.3}, "HSE06-D3 against r²SCAN+rVV10": {"on_each_member's_sign": {"agree": 3, "disagree": 0}, "on_each_pair's_order": {"agree": 2, "disagree": 0, "too_close_to_tell": 1}, "mean_difference": -0.117, "mean_absolute_difference_as_percent_of_the_mean_size": 45.5, "mean_absolute_difference_in_changes_between_members_as_percent_of_their_mean_size": 18.2}, "ωB97M-V against r²SCAN+rVV10": {"on_each_member's_sign": {"agree": 3, "disagree": 0}, "on_each_pair's_order": {"agree": 2, "disagree": 0, "too_close_to_tell": 1}, "mean_difference": -0.0867, "mean_absolute_difference_as_percent_of_the_mean_size": 33.8, "mean_absolute_difference_in_changes_between_members_as_percent_of_their_mean_size": 18.2}}}]}